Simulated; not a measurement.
{"formula": "Gd3BiO7", "space_group": "P-1", "property": "orbital make-up of the electronic states", "method": {"name": "r²SCAN, with Löwdin's projections of the states", "program": "our DFT code", "known_error": "In our tests on 61 crystals, our DFT code and VASP agreed within 0.05 eV on a centre and 1 point on a share nine times in ten, but another choice of orbitals often changes a share by 10 to 60% of itself, and typically moves a centre by 0.1 eV, or by 0.3 for an early metal's d and 0.7 for a metal's p."}, "notes": ["Our DFT code projects the states on free atoms' orbitals, made orthogonal by Löwdin's method, and our own script averages over energy, so counts and shares are approximate.", "A shell's centre is the mean energy of the middle 80% of its filled states, over all its element's atoms, and its marks are the means around their 10% and 90% points. Its count includes its share of the bonds, so a formally empty shell has one too.", "What a shell has below the lowest energy that is counted, as in the 2s bands of N, O and F, is left out, so its count can be short.", "r²SCAN puts Gd's filled 4f states about 3 eV too high, and its empty ones too low.", "Energies are from the valence-band top, and states are counted down to −12 eV, or −17 for Bi 6s. A shell may have gaps between its marks, so its centre is a mean and needn't be a level. Weight in a distant band can pull a mark far out, and the centre too.", "The shares of the highest filled and the lowest empty state are means over any states that are degenerate with them. Those within 0.3 eV can differ, since a flatter band nearby can outweigh that state.", "The rest of the states lies in shells that aren't named, such as most elements' outer s, or in no orbital, as between the atoms. Most metals' empty p shells aren't projected on, so their neighbours' counts and shares take in part of that weight.", "The d shell of Gd is wide enough to take in part of the neighbours' states, so its weight in the filled states can be too high.", "These states are calculated without spin–orbit coupling, which would split Bi 6p and Gd 4f.", "The remaining notes are on the crystal's structure and ground state.", "The gap in r²SCAN is typically 20 to 30% too narrow, by our tests.", "r²SCAN can choose the wrong magnetic order, or give one to a crystal that really has none."], "caution": "The crystal's structure or ground state is in some doubt; see the notes after the results.", "values": {"filled_shells": {"Gd 5d": {"electrons_per_atom": 1.1, "centre_eV": -2.33, "lower_mark_eV": -3.9, "upper_mark_eV": -1.0}, "Gd 4f": {"electrons_per_atom": 7.1, "centre_eV": -2.21, "lower_mark_eV": -2.7, "upper_mark_eV": -1.4}, "Bi 6s": {"electrons_per_atom": 1.0, "centre_eV": -8.82, "lower_mark_eV": -10.0, "upper_mark_eV": -7.1}, "Bi 6p": {"electrons_per_atom": 1.1, "centre_eV": -4.15, "lower_mark_eV": -5.1, "upper_mark_eV": -2.6}, "O 2p": {"electrons_per_atom": 4.9, "centre_eV": -1.93, "lower_mark_eV": -4.0, "upper_mark_eV": -0.5}}, "shares_within_0.3_eV_of_the_valence_band_top_percent": {"O 2p": 82, "Gd 4f": 12, "Gd 5d": 3, "the rest": 3}, "shares_within_0.3_eV_of_the_conduction_band_bottom_percent": {"O 2p": 52, "Bi 6s": 27, "Gd 5d": 4, "Gd 4f": 2, "the rest": 15}, "shares_of_the_highest_filled_state_percent": {"O 2p": 83, "Gd 4f": 13, "Gd 5d": 2, "the rest": 3}, "shares_of_the_lowest_empty_state_percent": {"O 2p": 49, "Bi 6s": 25, "Gd 5d": 3, "Gd 4f": 2, "the rest": 22}}, "structure": {"cell": {"a": 6.574, "b": 6.569, "c": 7.738, "alpha": 73.08, "beta": 89.76, "gamma": 81.45}, "sites": [["Gd", "2i", 0.2626, 0.479, 0.3856], ["Gd", "2i", 0.2689, 0.4638, 0.8824], ["Gd", "2i", 0.4617, 0.9953, 0.252], ["Bi", "1a", 0, 0, 0], ["Bi", "1b", 0, 0, 0.5], ["O", "2i", 0.0691, 0.6571, 0.6189], ["O", "2i", 0.0745, 0.6729, 0.039], ["O", "2i", 0.1161, 0.9063, 0.2742], ["O", "2i", 0.294, 0.0714, 0.514], ["O", "2i", 0.2974, 0.0744, 0.9521], ["O", "2i", 0.4427, 0.354, 0.1672], ["O", "2i", 0.4532, 0.3631, 0.6545]], "relaxed_in": "r²SCAN", "starting_structure": "a guess, made by putting other elements into another crystal's structure, and relaxing or resizing it with learned potentials"}, "ground_state": {"method": "r²SCAN", "program": "our DFT code", "energy_above_hull_meV_per_atom": 0, "magnetic_order": "antiferromagnetic", "kind_of_order_is_decided_in_this_method": false}, "notes_on_the_results": {"notes": ["The remaining notes are on the crystal's structure and ground state.", "An estimate puts this formula's other structure higher. It rests on a stored DFT result in our DFT code's r²SCAN+rVV10, shifted by a fit to the scale of our DFT code's r²SCAN. Only the shift depends on a structure that a learned potential relaxed.", "The magnetic order is undecided, since the lowest states are too close to rank with confidence."]}, "run_times": {"this_property": ["Our DFT code, r²SCAN single point with density of states (22 atoms, 4×4×4 k-mesh, 648-point k-mesh for the density of states, spin-polarised): 7.2 min on 16 vCPUs (AMD EPYC)."]}}